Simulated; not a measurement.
{"property": "ideal tensile strength", "host": "CdSe", "host_structure": "zinc-blende", "load": "tension along [1 0 0]", "series": ["Ideal strengths of zinc-blende CdSe", "The ideal strength of zinc-blende crystals in tension along [1 0 0]"], "definition": "The crystal is stretched along [1 0 0], which is z, with its atoms and the other five stresses relaxed. The x axis is along [0 1 0]. The ideal strength is the first peak of the true stress against the engineering strain, along a path that keeps the cell's periodicity and the symmetry that the load leaves. It is an upper bound for a crystal with no defects, and real ones usually fail far below it.", "method": "r²SCAN, PBEsol and RPBE each relaxed the crystal and followed its own path, in VASP 6.6.1 (a patched build), in a cell of 2 atoms with 4,096 k-points and Gaussian smearing of 0.1 eV. All values are from plane waves to 600 eV and the PAW datasets Cd_GW and Se_GW. Stresses were corrected for the basis's Pulay stress. An optimiser of ours relaxed whatever the load's symmetry leaves free, until what was left should change the stress by about 1% or 0.02 GPa, though a point, even the peak, can be some 6% high where the crystal is about to give way. The highest point was then nudged, within that symmetry, and relaxed again more tightly. A fall of under 2% or 0.03 GPa isn't counted as a peak. The peak is the highest calculated point, so its strain can be off by half a step, and its stress can be about 2% low. HSE06 is a single point at r²SCAN's peak, on 125 k-points. Its stress is the slope of its energy along that path, with r²SCAN's change to the finer mesh added, so it only estimates its own peak. The runs had no spin, and at the highest stress a start from parallel moments found no lower state. r²SCAN's path was tested near its highest stress, and further back if it was unstable there. The test took the phonons by finite displacements (Phonopy), at the 16 wavevectors of a supercell of 32 atoms with 64 k-points, and long waves in every direction from the elastic constants under that stress. It misses instabilities at other wavevectors, and any that has healed by that strain. Wavevectors are in the conventional cell's reciprocal vectors. Gaps are those on the k-mesh. There is no spin–orbit coupling, zero-point motion or temperature.", "known_errors": "On the cases calculated so far, the main method missed its check against published measurements, most of them taken from abstracts or at second hand: the limit in tension should be at least the strength of the best whiskers, nanowires and sheets, and was 2.4 times that at the median of 31 axes. But it was over 10% below in 5, mostly fcc metals along [1 1 0], whose measurements are themselves doubtful. Over all, the order was right in 84% of the pairs whose measurements differ by over 30%. In a sample of cases, a finer k-mesh with less smearing moved most peaks by under 1%, but several metals' by up to 7%. Where a curve pauses, the mesh can also decide whether that pause counts as the first peak, and so change the value severalfold. Single points in a second code, our DFT code, on the same structures gave most peak stresses within 2%, and all over 1 GPa within 6%. Where PBEsol's peak was estimated in the same way as HSE06's, as a test, it missed that functional's own by 1% at the median, but by over 10% in a few cases.", "peak_stress_GPa": {"r2SCAN": 18.9, "PBEsol": 16.9, "RPBE": 14.5, "HSE06": 22.7}, "agreement": "The methods span 8.2 GPa, or 45% of their mean size.", "strain_at_the_peak_percent": {"r2SCAN": 47.5, "PBEsol": 42.5, "RPBE": 47.5}, "how_the_path_ends": {"r2SCAN, PBEsol and RPBE": "The stress passes through a smooth peak."}, "earlier_instability": "In r²SCAN the path becomes unstable at about 26.0% strain and 11.3 GPa, which is 60% of its highest stress, by a long elastic wave that runs along about (0.7, -0.7, 0) in x, y and z and moves the atoms along (0.7, 0.7, 0). Beyond that the crystal would leave this path. It may fail there, or turn into a less symmetric form that carries more, which wasn't followed.", "peak_stress_over_modulus_under_this_load_r2SCAN": 0.775, "unstrained_crystal": {"space_group": "F-43m (216)", "conventional_cell_to_which_the_indices_refer": {"r2SCAN": {"a_ang": 6.13}, "PBEsol": {"a_ang": 6.082}, "RPBE": {"a_ang": 6.284}}, "modulus_under_this_load_from_the_elastic_constants_r2SCAN_GPa": 24.4, "the_same_from_a_parabola_through_the_path's_first_three_points_r2SCAN_GPa": 25.1, "structure_r2SCAN": {"cell_ang": [[3.065, 3.065, 0.0], [0.0, 3.065, 3.065], [3.065, 0.0, 3.065]], "atoms_ang": ["Cd 0.000 0.000 0.000", "Se 1.532 1.532 1.532"]}}, "path_r2SCAN": {"columns": ["strain_percent", "stress_GPa", "energy_meV_per_atom", "volume_change_percent", "strain_along_x_percent", "strain_along_y_percent", "the_Cd–Se_bond_that_stretches_most_ang", "gap_eV"], "rows": ["0.0 | 0.0 | 0.0 | 0.0 | 0.0 | 0.0 | 2.654 | 1.03", "1.0 | 0.26 | 0.2 | 0.2 | -0.4 | -0.4 | 2.656 | 1.01", "2.5 | 0.65 | 1.4 | 0.4 | -1.1 | -1.1 | 2.658 | 0.98", "5.0 | 1.44 | 6.0 | 0.7 | -2.1 | -2.1 | 2.664 | 0.92", "7.5 | 2.32 | 14.0 | 1.1 | -3.0 | -3.0 | 2.67 | 0.84", "10.0 | 3.3 | 25.7 | 1.4 | -4.0 | -4.0 | 2.678 | 0.76", "12.5 | 4.39 | 41.5 | 1.8 | -4.9 | -4.9 | 2.687 | 0.66", "15.0 | 5.57 | 61.6 | 2.2 | -5.7 | -5.7 | 2.698 | 0.55", "17.5 | 6.82 | 86.1 | 2.7 | -6.5 | -6.5 | 2.71 | 0.42", "20.0 | 8.13 | 115.2 | 3.2 | -7.3 | -7.3 | 2.724 | 0.27", "22.5 | 9.47 | 149.0 | 3.8 | -7.9 | -7.9 | 2.739 | 0.0", "25.0 | 10.8 | 187.3 | 4.5 | -8.6 | -8.6 | 2.756 | 0.0", "27.5 | 12.1 | 230.2 | 5.3 | -9.1 | -9.1 | 2.774 | 0.0", "30.0 | 13.4 | 277.3 | 6.1 | -9.6 | -9.6 | 2.793 | 0.0", "32.5 | 14.6 | 328.4 | 7.0 | -10.1 | -10.1 | 2.814 | 0.0", "35.0 | 15.7 | 383.3 | 8.0 | -10.6 | -10.6 | 2.835 | 0.0", "37.5 | 16.7 | 441.4 | 9.0 | -10.9 | -10.9 | 2.857 | 0.0", "40.0 | 17.6 | 502.2 | 10.0 | -11.3 | -11.3 | 2.88 | 0.0", "42.5 | 18.3 | 565.2 | 11.0 | -11.7 | -11.7 | 2.903 | 0.0", "45.0 | 18.7 | 629.7 | 11.8 | -12.2 | -12.2 | 2.926 | 0.0", "47.5 | 18.9 | 694.4 | 11.7 | -13.0 | -13.0 | 2.944 | 0.0", "50.0 | 18.7 | 757.7 | 11.3 | -13.9 | -13.9 | 2.961 | 0.0", "52.5 | 17.6 | 816.7 | 8.1 | -15.8 | -15.8 | 2.965 | 0.0"]}, "tests_of_stability_r2SCAN": {"columns": ["strain_percent", "lowest_phonon", "stiffness_of_the_softest_long_wave_GPa"], "rows": ["27.5 | 0.81 THz at q = (0, 0.5, -0.5) | -0.5", "30.0 | 0.79 THz at q = (0, 0.5, -0.5) | -0.9", "32.5 | 0.77 THz at q = (0, 0.5, -0.5) | -1.2", "35.0 | 1.74i THz at q = (0, 1, 0) | -1.4", "37.5 | 2.59i THz at q = (0, 1, 0) | -3.2", "42.5 | 3.81i THz at q = (0, 1, 0) | -9.8"]}, "path_PBEsol_strain_percent_and_stress_GPa": "0.0 0.0; 1.0 0.26; 2.5 0.67; 5.0 1.44; 7.5 2.32; 10.0 3.29; 12.5 4.35; 15.0 5.48; 17.5 6.68; 20.0 7.92; 22.5 9.19; 25.0 10.5; 27.5 11.7; 30.0 12.9; 32.5 14.0; 35.0 15.0; 37.5 15.9; 40.0 16.6; 42.5 16.9; 45.0 16.6; 47.5 15.7", "path_RPBE_strain_percent_and_stress_GPa": "0.0 0.0; 1.0 0.25; 2.5 0.65; 5.0 1.39; 7.5 2.2; 10.0 3.07; 12.5 4.01; 15.0 4.99; 17.5 6.0; 20.0 7.03; 22.5 8.07; 25.0 9.06; 27.5 10.0; 30.0 10.9; 32.5 11.8; 35.0 12.5; 37.5 13.2; 40.0 13.7; 42.5 14.1; 45.0 14.4; 47.5 14.5; 50.0 14.5; 52.5 14.0", "at_the_highest_stress_r2SCAN": {"space_group": "I-4m2 (119)", "stresses_xx_yy_zz_yz_xz_xy_GPa_tension_positive": [0.0, 0.0, 18.9, 0.0, 0.0, 0.0], "bonds_in_the_cell_with_their_lengths_unstrained_and_here_ang": ["4 Cd–Se: 2.65 to 2.94"], "structure": {"cell_ang": [[2.668, 2.668, 0.0], [0.0, 2.668, 4.521], [2.668, 0.0, 4.521]], "atoms_ang": ["Cd 0.000 0.000 0.000", "Se 1.334 1.334 2.260"]}}, "gaps_there_on_HSE06's_mesh_eV": {"HSE06": 0.0, "r2SCAN": 0.0}, "run_times": ["r²SCAN relaxation of the crystal, in VASP (2 atoms): 182 s on 16 vCPUs (AMD EPYC).", "r²SCAN relaxations along the path, in VASP (2 atoms): 1,286 s on 16 vCPUs (AMD EPYC).", "r²SCAN single point at the peak, and a trial of moments, in VASP (2 atoms): 209 s on 16 vCPUs (AMD EPYC).", "HSE06 single point at the peak, in VASP (2 atoms): 325 s on 32 vCPUs (AMD EPYC).", "r²SCAN single point at the peak, in VASP (2 atoms): 16 s on 16 vCPUs (AMD EPYC).", "r²SCAN phonons and stiffness of the unstrained crystal, in VASP (32 atoms): 2,410 s on 32 vCPUs (AMD EPYC).", "r²SCAN phonons and stiffness of the strained crystal, in VASP, 6 runs (32 atoms): 1,938 to 2,944 s each on 32 vCPUs (AMD EPYC, Intel Xeon).", "PBEsol relaxation of the crystal, in VASP (2 atoms): 34 s on 16 vCPUs (Intel Xeon).", "PBEsol relaxations along the path, in VASP (2 atoms): 560 s on 16 vCPUs (AMD EPYC).", "RPBE relaxation of the crystal, in VASP (2 atoms): 61 s on 16 vCPUs (AMD EPYC).", "RPBE relaxations along the path, in VASP (2 atoms): 526 s on 16 vCPUs (AMD EPYC)."]}